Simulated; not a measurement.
{"formula": "Fr2ZrSe3", "space_group": "Cmcm", "property": "orbital make-up of the electronic states", "method": {"name": "r²SCAN+rVV10, with Löwdin's projections of the states", "program": "our DFT code", "known_error": "In our tests on 61 crystals, our DFT code and VASP agreed within 0.05 eV on a centre and 1 point on a share nine times in ten, but another choice of orbitals often changes a share by 10 to 60% of itself, and typically moves a centre by 0.1 eV, or by 0.3 for an early metal's d and 0.7 for a metal's p."}, "notes": ["Our DFT code projects the states on free atoms' orbitals, made orthogonal by Löwdin's method, and our own script averages over energy, so counts and shares are approximate.", "A shell's centre is the mean energy of the middle 80% of its filled states, over all its element's atoms, and its marks are the means around their 10% and 90% points. Its count includes its share of the bonds, so a formally empty shell has one too.", "Energies are from the valence-band top, and states are counted down to −17 eV. A shell may have gaps between its marks, so its centre is a mean and needn't be a level. Weight in a distant band can pull a mark far out, and the centre too.", "The shares of the highest filled and the lowest empty state are means over any states that are degenerate with them. Those within 0.3 eV can differ, since a flatter band nearby can outweigh that state.", "The rest of the states lies in shells that aren't named, such as most elements' outer s, or in no orbital, as between the atoms. Most metals' empty p shells aren't projected on, so their neighbours' counts and shares take in part of that weight.", "These states are calculated without spin–orbit coupling, which would split Se 4p.", "The remaining notes are on the crystal's structure and ground state.", "Nearly all the compounds of Fr from which the hull is built are copies of like elements' compounds, so a missing competing phase is likelier than usual.", "The gap in r²SCAN+rVV10 is typically 20 to 30% too narrow, by our tests."], "values": {"filled_shells": {"Zr 4d": {"electrons_per_atom": 2.7, "centre_eV": null, "lower_mark_eV": null, "upper_mark_eV": -1.2}, "Se 4p": {"electrons_per_atom": 4.9, "centre_eV": -1.59, "lower_mark_eV": -2.9, "upper_mark_eV": -0.5}}, "shares_within_0.3_eV_of_the_valence_band_top_percent": {"Se 4p": 91, "Zr 4d": 6, "the rest": 3}, "shares_within_0.3_eV_of_the_conduction_band_bottom_percent": {"Zr 4d": 77, "Se 4p": 11, "the rest": 12}, "shares_of_the_highest_filled_state_percent": {"Se 4p": 93, "Zr 4d": 5, "the rest": 2}, "shares_of_the_lowest_empty_state_percent": {"Zr 4d": 78, "Se 4p": 8, "the rest": 15}}, "structure": {"cell": {"a": 13.278, "b": 9.661, "c": 7.142}, "sites": [["Fr", "8g", 0.1544, 0.1619, 0.25], ["Zr", "4c", 0, 0.5809, 0.25], ["Se", "4c", 0, 0.8384, 0.25], ["Se", "8e", 0.3643, 0, 0]], "relaxed_in": "r²SCAN+rVV10", "starting_structure": "a guess, made by putting other elements into another crystal's structure, with its cell estimated from like compounds, by learned potentials and a fit to DFT's volumes"}, "ground_state": {"method": "r²SCAN+rVV10", "program": "our DFT code", "energy_above_hull_meV_per_atom": 0, "magnetic_order": "none"}, "notes_on_the_results": {"notes": ["Part of Zr 4d lies far down, among the s bands, which pull its lower mark down to −8.0 eV, and can pull its centre too, which comes out at −2.23 eV, so neither is given as a value."]}, "run_times": {"this_property": ["Our DFT code, r²SCAN+rVV10 single point with density of states (12 atoms, 4×4×4 k-mesh, 392-point k-mesh for the density of states): 47 s on 16 vCPUs (Intel Xeon)."]}}